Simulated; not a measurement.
{"material": "Fm-3m RbH(100) on Pna2₁ CdP₂(100)", "family": "junctions of semiconductors and insulators", "design": {"substrate": "CdP2", "film": "RbH", "fit": 1}, "method": "One abrupt interface between two stoichiometric slabs in vacuum, at 0 K, with the film strained to the substrate. Indices are on the axes of each space group's standard setting. Each crystal was relaxed beforehand in r²SCAN+rVV10 in VASP. The learned potential PET-MAD ranked its faces and endings, and with D3 chose the arrangement, and but for magnetic metals and some other magnets set the film's thinning and inner displacements and each slab's far face, which DFT holds as they are. r²SCAN+rVV10 in our DFT code (PAW, 480 eV, dipole correction) relaxed up to 6 Å on each side of the interface, and the same atoms of each slab alone, for up to three pairs of endings. The values are those of the pair with the highest work of separation less the cost of its two cuts, which is the potential's less what the bare slabs gain in DFT. Band edges are those of the unstrained bulk crystals in HSE06, plus any spin–orbit shift from r²SCAN in VASP, lined up by the atoms' potentials in each slab's middle, and followed to the interface along any field there.", "check_against_measurements": {"summary": "The valence offsets were compared with published measurements on 103 pairs, whatever face was measured, and the conduction offsets on 40, many of them derived from measured gaps. They were 0.91 and 0.93 eV off (root mean square). Half of the valence offsets were within 0.38 eV, but 19 missed by over 1 eV, and the worst by 3.9 eV. Sorted afterwards, those with a face that is said to be made neutral by a partly filled plane, or with a warning of a field, did no better than predicting no change, and those with a gap of over 6 eV were about 1.2 eV off. The work and the dipole are unchecked. About a fifth of the library was added after this comparison: most of its magnets, ordered alloys and semimetals, every crystal of over 24 atoms, and those with Pr, Nd or a noble gas.", "properties": {"valence offset": {"bar": "missed, with a mean error in a change of 0.92 eV, against a bar of 0.35 and 1.76 for predicting no change", "least_change_taken_as_resolved": "0.95 eV"}, "conduction offset": {"bar": "missed, with a mean error in a change of 0.70 eV, against a bar of 0.35 and 1.42 for predicting no change", "least_change_taken_as_resolved": "0.95 eV"}}}, "known_limit": "Our DFT code often warns that a k-mesh, which is shifted off Γ, lacks the crystal's symmetry. For 107 bulk crystals with that warning, the HSE06 gaps were within 0.1 eV of VASP's. Its effect on the slabs is untested.", "warnings": ["Nothing tests how far the two crystals would react in time, or whether this interface could be grown. Other faces, endings or oxygen contents can give very different values."], "caution": "Some of these results are doubtful; see the notes after them.", "substrate": {"formula": "CdP2", "space_group": "Pna2_1", "lattice_lengths_A": [9.919, 5.402, 5.17], "face": "(100)", "cells_in_the_ending": 1, "outer_planes_before_relaxing": "Cd, P at 0.3 Å, P₂ at 1.5 Å, P at 2.7 Å", "on_the_relaxed_bare_face": "each element's outermost atom lies at a depth of 0.0 Å for P and 0.3 Å for Cd", "hse06_gap_eV": 2.12, "r2scan_rvv10_gap_without_spin_orbit_coupling_eV": 1.6, "spin_orbit_coupling_included": true, "bare_ionisation_energy_eV": 5.06, "bare_electron_affinity_eV": 2.94}, "film": {"formula": "RbH", "space_group": "Fm-3m", "lattice_lengths_A": [5.961, 5.961, 5.961], "face": "(100)", "cells_in_the_ending": 1, "outer_planes_before_relaxing": "RbH, RbH at 3.0 Å", "on_the_relaxed_bare_face": "each element's outermost atom lies at a depth of 0.0 Å for Rb and 0.1 Å for H", "note": "The lattice lengths are the unstrained crystal's, and the bare levels the strained film's.", "hse06_gap_eV": 3.9, "r2scan_rvv10_gap_without_spin_orbit_coupling_eV": 3.24, "spin_orbit_coupling_included": true, "bare_ionisation_energy_eV": 3.95, "bare_electron_affinity_eV": 0.05}, "fit": "8 cells of RbH(100) on 5 of CdP₂(100), with [010] along [012], in 139.7 Å² and 232 atoms; the film is strained by +1.3% and −3.0% in the plane and +0.3% along its normal", "values": {"valence_offset_eV": -1.16, "conduction_offset_eV": 0.62, "work_of_separation_J_per_m2": 0.6, "shortest_distance_across_A": 1.83, "interface_dipole_eV": -2.28, "alignment": "straddling (type I), with the lower conduction edge in CdP₂ and the higher valence edge in CdP₂"}, "standard_errors": {}, "definitions": {"valence_offset_eV": "The film's valence edge less the substrate's.", "conduction_offset_eV": "The film's conduction edge less the substrate's.", "work_of_separation_J_per_m2": "The energy to part the interface into two relaxed slabs, with the film still strained.", "shortest_distance_across_A": "The shortest distance between an atom of the substrate and one of the film.", "interface_dipole_eV": "How far joining raises the film's levels against the substrate's, from where a common vacuum level puts them."}, "search": ["the learned potential PET-MAD, with D3's dispersion, relaxed 32 placings, and has a work of separation of 0.65 J/m² for this one", "CdP₂ ends, before relaxing and in one cell of its face, in Cd, P at 0.3 Å, P₂ at 1.5 Å, P at 2.7 Å", "RbH ends, before relaxing and in one cell of its face, in RbH, RbH at 3.0 Å"], "other_endings": [], "bonding": "shortest distance across 1.83 Å (H–Cd, the film's atom first); contacts within 1.17 times their covalent radii and 0.7 Å of both atoms' shortest: H–Cd 2.9 per nm² at 1.83–1.87 Å, Rb–P 6.4 per nm² at 3.16–3.78 Å, Rb–Cd 0.7 per nm² at 3.62 Å", "structure": {"cell_A": [[-10.34, 5.402, 0.0], [-5.17, -10.805, 0.0], [0.0, 0.0, 51.84]], "symbols": "Cd P P P P Cd Cd P P P P Cd Cd P P P P Cd Cd P P P P Cd Cd P P P P Cd Cd P P P P Cd Cd P P P P Cd Cd P P P P Cd Cd P P P P Cd Cd P P P P Cd Cd P P P P Cd Cd P P P P Cd Cd P P P P Cd Cd P P P P Cd Cd P P P P Cd Cd P P P P Cd Cd P P P P Cd Cd P P P P Cd Cd P P P P Cd Cd P P P P Cd Rb H Rb H Rb H Rb H Rb H Rb H Rb H Rb H Rb H Rb H Rb H Rb H Rb H Rb H Rb H Rb H Rb H Rb H Rb H Rb H Rb H Rb H Rb H Rb H Rb H Rb H Rb H Rb H Rb H Rb H Rb H Rb H Rb H Rb H Rb H Rb H Rb H Rb H Rb H Rb H Rb H Rb H Rb H Rb H Rb H Rb H Rb H Rb H Rb H Rb H Rb H Rb H Rb H Rb H Rb H Rb H", "substrate_atoms": 120, "positions_from_the_learned_potential_A": [[-7.55, -4.76, 6.94], [-5.82, -2.9, 6.66], [-6.93, -1.56, 7.95], [-9.63, -3.91, 8.1], [-8.55, -2.39, 9.21], [-10.33, -0.56, 9.55], [-7.75, -3.24, 11.44], [-5.96, -5.08, 11.78], [-6.98, -1.23, 12.9], [-9.57, -4.18, 13.03], [-8.55, -0.32, 14.15], [-10.34, -2.16, 14.48], [-7.75, -4.86, 16.4], [-5.96, -3.02, 16.74], [-6.98, -1.48, 17.86], [-9.57, -3.93, 17.99], [-8.55, -2.38, 19.11], [-10.34, -0.54, 19.44], [-7.76, -3.24, 21.35], [-5.96, -5.05, 21.71], [-7.0, -1.19, 22.74], [-9.55, -4.24, 22.93], [-8.49, -0.18, 24.0], [-10.14, -2.14, 24.35], [-7.55, 0.64, 6.94], [-5.82, 2.5, 6.66], [-12.1, -6.96, 7.95], [-9.63, 1.5, 8.1], [-8.55, 3.02, 9.21], [-10.33, 4.85, 9.55], [-7.75, 2.16, 11.44], [-5.96, 0.32, 11.78], [-12.15, -6.63, 12.9], [-9.57, 1.23, 13.03], [-13.72, -5.72, 14.15], [-10.34, 3.24, 14.48], [-7.75, 0.54, 16.4], [-5.96, 2.38, 16.74], [-12.15, -6.88, 17.86], [-9.57, 1.48, 17.99], [-8.55, 3.02, 19.11], [-10.34, 4.86, 19.44], [-7.72, 2.15, 21.29], [-5.94, 0.34, 21.64], [-12.18, -6.62, 22.71], [-9.57, 1.23, 22.8], [-13.58, -5.72, 24.14], [-10.22, 3.13, 24.4], [-2.38, -4.76, 6.94], [-10.99, 2.5, 6.66], [-1.76, -1.56, 7.95], [-4.46, -3.91, 8.1], [-3.38, -2.39, 9.21], [-5.16, -0.56, 9.55], [-2.58, -3.24, 11.44], [-11.13, 0.32, 11.78], [-1.81, -1.23, 12.9], [-4.4, -4.18, 13.03], [-3.38, -0.32, 14.15], [-5.17, -2.16, 14.48], [-2.58, -4.86, 16.4], [-11.13, 2.38, 16.74], [-1.81, -1.48, 17.86], [-4.4, -3.93, 17.99], [-3.38, -2.38, 19.11], [-5.17, -0.54, 19.44], [-2.63, -3.22, 21.41], [-11.21, 0.3, 21.66], [-1.78, -1.27, 22.9], [-4.43, -4.14, 23.07], [-3.25, -0.2, 24.14], [-5.17, -1.92, 24.35], [-2.38, 0.64, 6.94], [-5.82, -8.31, 6.66], [-6.93, -6.96, 7.95], [-4.46, 1.5, 8.1], [-8.55, -7.79, 9.21], [-10.33, -5.96, 9.55], [-7.75, -8.64, 11.44], [-0.79, 0.32, 11.78], [-6.98, -6.63, 12.9], [-4.4, 1.23, 13.03], [-8.55, -5.72, 14.15], [-10.34, -7.56, 14.48], [-2.58, 0.54, 16.4], [-5.96, -8.42, 16.74], [-6.98, -6.88, 17.86], [-4.4, 1.48, 17.99], [-8.55, -7.79, 19.11], [-10.34, -5.94, 19.44], [-7.71, -8.72, 21.3], [-0.78, 0.23, 21.71], [-7.06, -6.63, 22.72], [-4.34, 1.2, 22.91], [-8.55, -5.75, 24.09], [-10.44, -7.63, 24.26], [-12.72, -4.76, 6.94], [-10.99, -2.9, 6.66], [-12.1, -1.56, 7.95], [-4.46, -9.31, 8.1], [-13.72, -2.39, 9.21], [-5.16, -5.96, 9.55], [-12.92, -3.24, 11.44], [-11.13, -5.08, 11.78], [-12.15, -1.23, 12.9], [-14.74, -4.18, 13.03], [-3.38, -5.72, 14.15], [-5.17, -7.56, 14.48], [-12.92, -4.86, 16.4], [-11.13, -3.02, 16.74], [-12.15, -1.48, 17.86], [-14.74, -3.93, 17.99], [-13.72, -2.38, 19.11], [-5.17, -5.94, 19.44], [-12.91, -3.2, 21.38], [-11.15, -5.05, 21.65], [-12.13, -1.21, 22.92], [-14.68, -4.31, 22.94], [-3.31, -5.61, 24.24], [-4.97, -7.5, 23.85], [-3.86, 1.73, 45.18], [-7.74, -6.38, 45.11], [-7.73, -6.36, 42.19], [-3.86, 1.73, 42.21], [-3.86, 1.73, 39.21], [-7.74, -6.37, 39.21], [-7.74, -6.37, 36.22], [-3.86, 1.73, 36.22], [-3.86, 1.73, 33.23], [-7.74, -6.37, 33.23], [-7.73, -6.32, 30.28], [-3.98, 1.6, 30.04], [-8.43, -8.91, 26.87], [-7.63, -6.47, 27.6], [-9.03, 4.43, 45.18], [-12.91, -3.68, 45.11], [-12.9, -3.66, 42.19], [-9.03, 4.43, 42.21], [-9.03, 4.43, 39.21], [-12.91, -3.67, 39.21], [-12.91, -3.67, 36.22], [-9.03, 4.43, 36.22], [-9.03, 4.43, 33.23], [-12.91, -3.67, 33.23], [-12.86, -3.61, 30.38], [-8.96, 4.36, 30.25], [-14.19, -6.0, 27.38], [-12.8, -3.48, 27.62], [-5.15, -7.72, 45.18], [-3.87, -5.03, 45.11], [-3.85, -5.01, 42.19], [-5.15, -7.72, 42.21], [-5.15, -7.72, 39.21], [-3.86, -5.02, 39.21], [-3.86, -5.02, 36.22], [-5.15, -7.72, 36.22], [-5.15, -7.72, 33.23], [-3.86, -5.02, 33.23], [-3.93, -4.97, 30.35], [-5.14, -7.73, 30.34], [-4.95, -7.67, 27.5], [-3.92, -4.88, 27.66], [-6.44, -3.67, 45.18], [-5.16, -0.98, 45.11], [-5.14, -0.96, 42.19], [-6.45, -3.67, 42.21], [-6.44, -3.67, 39.21], [-5.15, -0.97, 39.21], [-5.15, -0.97, 36.22], [-6.44, -3.67, 36.22], [-6.44, -3.67, 33.23], [-5.15, -0.97, 33.23], [-5.16, -1.09, 30.26], [-6.53, -3.59, 30.38], [-6.36, -4.48, 26.31], [-5.53, -1.89, 26.15], [-10.32, -5.02, 45.18], [-9.04, -2.33, 45.11], [-9.02, -2.31, 42.19], [-10.32, -5.02, 42.21], [-10.32, -5.02, 39.21], [-9.03, -2.32, 39.21], [-9.03, -2.32, 36.22], [-10.32, -5.02, 36.22], [-10.32, -5.02, 33.23], [-9.03, -2.32, 33.23], [-9.07, -2.4, 30.13], [-10.36, -5.06, 30.19], [-10.61, -5.0, 26.66], [-10.0, -2.47, 26.13], [-11.62, -0.97, 45.18], [-10.33, 1.73, 45.11], [-10.31, 1.74, 42.19], [-11.62, -0.97, 42.21], [-11.61, -0.97, 39.21], [-10.32, 1.73, 39.21], [-10.32, 1.73, 36.22], [-11.61, -0.97, 36.22], [-11.61, -0.97, 33.23], [-10.32, 1.73, 33.23], [-10.33, 1.77, 30.3], [-11.53, -0.86, 30.18], [-11.86, -0.73, 27.1], [-10.38, 2.57, 26.13], [-2.57, -2.32, 45.18], [-1.28, 0.37, 45.11], [-1.26, 0.39, 42.19], [-2.57, -2.32, 42.21], [-2.57, -2.32, 39.21], [-1.27, 0.38, 39.21], [-1.27, 0.38, 36.22], [-2.57, -2.32, 36.22], [-2.57, -2.32, 33.23], [-1.27, 0.38, 33.23], [-1.3, 0.41, 30.34], [-2.54, -2.3, 30.14], [-2.69, -2.29, 26.91], [-1.14, 0.41, 27.61], [-7.74, 0.38, 45.18], [-6.45, 3.08, 45.11], [-6.43, 3.09, 42.19], [-7.74, 0.38, 42.21], [-7.74, 0.38, 39.21], [-6.44, 3.08, 39.21], [-6.44, 3.08, 36.22], [-7.74, 0.38, 36.22], [-7.74, 0.38, 33.23], [-6.44, 3.08, 33.23], [-6.37, 3.11, 30.35], [-7.72, 0.4, 29.73], [-7.0, 0.49, 26.74], [-5.79, 2.92, 26.01]], "relaxed_positions_A": [[-7.55, -4.76, 6.94], [-5.82, -2.9, 6.66], [-6.93, -1.56, 7.95], [-9.63, -3.91, 8.1], [-8.55, -2.39, 9.21], [-10.33, -0.56, 9.55], [-7.75, -3.24, 11.44], [-5.96, -5.08, 11.78], [-6.98, -1.23, 12.9], [-9.57, -4.18, 13.03], [-8.55, -0.32, 14.15], [-10.34, -2.16, 14.48], [-7.75, -4.86, 16.4], [-5.96, -3.02, 16.74], [-6.98, -1.48, 17.86], [-9.57, -3.93, 17.99], [-8.55, -2.38, 19.11], [-10.34, -0.54, 19.44], [-7.76, -3.25, 21.36], [-5.96, -5.07, 21.72], [-7.01, -1.19, 22.75], [-9.57, -4.22, 22.94], [-8.49, -0.17, 24.01], [-10.13, -2.13, 24.36], [-7.55, 0.64, 6.94], [-5.82, 2.5, 6.66], [-12.1, -6.96, 7.95], [-9.63, 1.5, 8.1], [-8.55, 3.02, 9.21], [-10.33, 4.85, 9.55], [-7.75, 2.16, 11.44], [-5.96, 0.32, 11.78], [-12.15, -6.63, 12.9], [-9.57, 1.23, 13.03], [-13.72, -5.72, 14.15], [-10.34, 3.24, 14.48], [-7.75, 0.54, 16.4], [-5.96, 2.38, 16.74], [-12.15, -6.88, 17.86], [-9.57, 1.48, 17.99], [-8.55, 3.02, 19.11], [-10.34, 4.86, 19.44], [-7.72, 2.13, 21.3], [-5.93, 0.34, 21.66], [-12.2, -6.63, 22.73], [-9.59, 1.23, 22.8], [-13.58, -5.7, 24.16], [-10.22, 3.14, 24.4], [-2.38, -4.76, 6.94], [-10.99, 2.5, 6.66], [-1.76, -1.56, 7.95], [-4.46, -3.91, 8.1], [-3.38, -2.39, 9.21], [-5.16, -0.56, 9.55], [-2.58, -3.24, 11.44], [-11.13, 0.32, 11.78], [-1.81, -1.23, 12.9], [-4.4, -4.18, 13.03], [-3.38, -0.32, 14.15], [-5.17, -2.16, 14.48], [-2.58, -4.86, 16.4], [-11.13, 2.38, 16.74], [-1.81, -1.48, 17.86], [-4.4, -3.93, 17.99], [-3.38, -2.38, 19.11], [-5.17, -0.54, 19.44], [-2.64, -3.23, 21.4], [-11.22, 0.28, 21.68], [-1.8, -1.28, 22.91], [-4.44, -4.13, 23.07], [-3.25, -0.2, 24.16], [-5.18, -1.92, 24.35], [-2.38, 0.64, 6.94], [-5.82, -8.31, 6.66], [-6.93, -6.96, 7.95], [-4.46, 1.5, 8.1], [-8.55, -7.79, 9.21], [-10.33, -5.96, 9.55], [-7.75, -8.64, 11.44], [-0.79, 0.32, 11.78], [-6.98, -6.63, 12.9], [-4.4, 1.23, 13.03], [-8.55, -5.72, 14.15], [-10.34, -7.56, 14.48], [-2.58, 0.54, 16.4], [-5.96, -8.42, 16.74], [-6.98, -6.88, 17.86], [-4.4, 1.48, 17.99], [-8.55, -7.79, 19.11], [-10.34, -5.94, 19.44], [-7.72, -8.72, 21.32], [-0.78, 0.23, 21.72], [-7.07, -6.62, 22.75], [-4.35, 1.21, 22.93], [-8.55, -5.73, 24.12], [-10.44, -7.61, 24.27], [-12.72, -4.76, 6.94], [-10.99, -2.9, 6.66], [-12.1, -1.56, 7.95], [-4.46, -9.31, 8.1], [-13.72, -2.39, 9.21], [-5.16, -5.96, 9.55], [-12.92, -3.24, 11.44], [-11.13, -5.08, 11.78], [-12.15, -1.23, 12.9], [-14.74, -4.18, 13.03], [-3.38, -5.72, 14.15], [-5.17, -7.56, 14.48], [-12.92, -4.86, 16.4], [-11.13, -3.02, 16.74], [-12.15, -1.48, 17.86], [-14.74, -3.93, 17.99], [-13.72, -2.38, 19.11], [-5.17, -5.94, 19.44], [-12.92, -3.21, 21.39], [-11.15, -5.06, 21.66], [-12.16, -1.22, 22.94], [-14.7, -4.3, 22.96], [-3.3, -5.56, 24.27], [-4.95, -7.47, 23.85], [-3.86, 1.73, 45.22], [-7.75, -6.38, 45.14], [-7.73, -6.36, 42.23], [-3.87, 1.73, 42.25], [-3.86, 1.73, 39.25], [-7.74, -6.37, 39.25], [-7.74, -6.37, 36.26], [-3.86, 1.73, 36.26], [-3.86, 1.73, 33.27], [-7.74, -6.37, 33.27], [-7.72, -6.32, 30.29], [-3.97, 1.61, 30.18], [-8.38, -8.88, 26.77], [-7.62, -6.46, 27.63], [-9.04, 4.43, 45.22], [-12.92, -3.68, 45.14], [-12.9, -3.66, 42.23], [-9.04, 4.43, 42.25], [-9.03, 4.43, 39.25], [-12.91, -3.67, 39.25], [-12.91, -3.67, 36.26], [-9.03, 4.43, 36.26], [-9.03, 4.43, 33.27], [-12.91, -3.67, 33.27], [-12.86, -3.6, 30.39], [-8.96, 4.36, 30.31], [-14.19, -5.99, 27.37], [-12.81, -3.48, 27.68], [-5.16, -7.72, 45.22], [-3.87, -5.03, 45.14], [-3.85, -5.01, 42.23], [-5.16, -7.72, 42.25], [-5.16, -7.72, 39.25], [-3.86, -5.02, 39.25], [-3.86, -5.02, 36.26], [-5.16, -7.72, 36.26], [-5.16, -7.72, 33.27], [-3.86, -5.02, 33.27], [-3.94, -4.97, 30.36], [-5.13, -7.73, 30.4], [-4.95, -7.68, 27.47], [-3.91, -4.88, 27.7], [-6.45, -3.67, 45.22], [-5.16, -0.97, 45.14], [-5.15, -0.96, 42.23], [-6.45, -3.67, 42.25], [-6.45, -3.67, 39.25], [-5.16, -0.97, 39.25], [-5.16, -0.97, 36.26], [-6.45, -3.67, 36.26], [-6.45, -3.67, 33.27], [-5.16, -0.97, 33.27], [-5.15, -1.08, 30.21], [-6.54, -3.57, 30.44], [-6.33, -4.51, 26.27], [-5.54, -1.87, 26.18], [-10.33, -5.02, 45.22], [-9.04, -2.33, 45.14], [-9.02, -2.31, 42.23], [-10.33, -5.02, 42.25], [-10.33, -5.02, 39.25], [-9.03, -2.32, 39.25], [-9.03, -2.32, 36.26], [-10.33, -5.02, 36.26], [-10.33, -5.02, 33.27], [-9.03, -2.32, 33.27], [-9.08, -2.4, 30.02], [-10.35, -5.05, 30.29], [-10.62, -5.0, 26.65], [-9.98, -2.44, 26.16], [-11.62, -0.97, 45.22], [-10.33, 1.73, 45.14], [-10.32, 1.74, 42.23], [-11.62, -0.97, 42.25], [-11.62, -0.97, 39.25], [-10.33, 1.73, 39.25], [-10.33, 1.73, 36.26], [-11.62, -0.97, 36.26], [-11.62, -0.97, 33.27], [-10.33, 1.73, 33.27], [-10.34, 1.78, 30.25], [-11.52, -0.85, 30.27], [-11.86, -0.7, 27.07], [-10.38, 2.56, 26.15], [-2.57, -2.32, 45.22], [-1.29, 0.38, 45.14], [-1.27, 0.39, 42.23], [-2.57, -2.32, 42.25], [-2.57, -2.32, 39.25], [-1.28, 0.38, 39.25], [-1.28, 0.38, 36.26], [-2.57, -2.32, 36.26], [-2.57, -2.32, 33.27], [-1.28, 0.38, 33.27], [-1.3, 0.41, 30.35], [-2.55, -2.3, 30.25], [-2.7, -2.27, 26.91], [-1.15, 0.4, 27.65], [-7.74, 0.38, 45.22], [-6.46, 3.08, 45.14], [-6.44, 3.09, 42.23], [-7.74, 0.38, 42.25], [-7.74, 0.38, 39.25], [-6.45, 3.08, 39.25], [-6.45, 3.08, 36.26], [-7.74, 0.38, 36.26], [-7.74, 0.38, 33.27], [-6.45, 3.08, 33.27], [-6.35, 3.12, 30.28], [-7.72, 0.42, 29.78], [-7.03, 0.51, 26.73], [-5.8, 2.96, 26.04]], "largest_force_eV_per_A": 0.069}, "notes_on_the_results": {"warnings": ["The joined cell has rearranged, moving an atom of H in RbH by 1.5 Å, and another search could end elsewhere.", "The crystals have begun to react or mix, and the values include that. These atoms have lost at least half of their shortest bonds to their own crystal, and are bonded to the other: 1 H of RbH (from Rb to Cd)."]}, "run_times": ["structure search with the learned potential PET-MAD and D3 (232 atoms): 463 s on 16 vCPUs (AMD EPYC).", "r²SCAN+rVV10 potentials and edges of a bulk crystal in our DFT code, 2 runs (2 to 12 atoms): 5 to 7 s each on 16 vCPUs (AMD EPYC).", "HSE06 band edges of a bulk crystal in our DFT code, 2 runs (2 to 12 atoms): 5 to 13 s each on 16 vCPUs (AMD EPYC).", "r²SCAN+rVV10 relaxation of a slab in our DFT code, 3 runs (112 to 232 atoms): 35 to 472 s each on 16 vCPUs (AMD EPYC).", "r²SCAN+rVV10 single point of a slab in our DFT code, 3 runs (112 to 232 atoms): 31 to 252 s each on 16 vCPUs (AMD EPYC)."]}